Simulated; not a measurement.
{"subject": "Diffusion of C in place of Si, with one Si vacancy, along the coincidence interface of C54 TiSi2(001) with Si-terminated 3C-SiC(111)", "series": ["Vacancies, alone or with a guest, diffusing along the coincidence interface of C54 TiSi2(001) with Si-terminated 3C-SiC(111), in which the moving element changes", "Diffusion of C in place of Si, with one Si vacancy, along interfaces of TiSi2 (C54), in which the liner or cap changes"], "method": "Plane-wave PAW r²SCAN, at a cutoff of 390 eV, with no spin–orbit coupling, zero-point energy, tunnelling or entropy. The periodic cell has 119 sites and one defect, 8.2 Å from its images. Its size is fixed, as are the atoms at its second interface, 14.9 Å away through the TiSi2 and 10.3 Å on the other side. The perfect crystal's cell has 96 sites, and meshes that are about as dense. A learned potential proposed the defect's forms and the hops between them, some of several atoms at once, from 4.5 Å into the TiSi2, where heights are negative, to 1.0 Å beyond the interface. Any Si site of the SiC in that zone counted as the wire's do. The guest wasn't tried on the other sites of the SiC or inside that, where it may lie lower. An optimiser of ours then relaxed on r²SCAN's forces the forms that might be lowest, and the forms and saddles of the lowest routes, aiming at 0.03 eV/Å, on 6 k-points and with a Gaussian smearing of 0.25 eV. Those runs had no spin. It passed by those of the host's hops that the potential, corrected by the case's DFT results, put about 0.3 eV or more under their route's top. Hops in which atoms pass from site to site in a ring round the cell, or that take an antisite about half its width from the rest of the defect, were left out. Each relaxed hop was traced from end to end, in steps that move no atom by more than about 1 Å, so a short one may have no points but its ends and its top. No frequencies were calculated. Each energy is a single point on 39 k-points, with a search for lower electronic states, extrapolated from a smearing of 0.15 eV. There the program solves a few k-points and interpolates to the rest, and the search's trials take a coarser mesh. The other methods are such single points on r²SCAN's deciding structures, on 39 k-points, scaled to their own volume of TiSi2: PBEsol (390 eV, lengths × 0.996) and RPBE (390 eV, lengths × 1.0114). Lengths, charges and moments are r²SCAN's. A route is a chain of hops that carries C on without end, at least partly along the named direction, and its migration barrier is its highest point over that defect's lowest form. A guest and its vacancy or extra atom travel together, within about half the cell's width, so routes on which they part are left out. Of the host's atoms only Si was sent from site to site, so forms and routes with antisites weren't sought, though any that turned up count. They could raise or lower the barrier. Each migration barrier counts from the lowest state in its own cell, so where the interface binds the mover it can have a higher one than the crystal and still carry more.", "known_errors": "In random cases without a gap, a second search, twice as hard and on another potential, changed the easiest direction's value by 0.03 eV on average (2% of the mean value), and by over 0.1 eV in 4 of 32, and the other direction's by 0.02 eV on average (1% of the mean value), and by over 0.1 eV in 3 of 32. In tests, mostly of metals' grain boundaries, a new search in a cell of about twice the area changed the easiest direction's value by 0.15 eV on average (8% of the mean value), and by over 0.1 eV in 7 of 12, and the other direction's by 0.13 eV on average (6% of the mean value), and by over 0.1 eV in 3 of 11. One ordered boundary or interface at 0 K isn't a real one, which is more disordered and has many routes. ", "lab_check": "This sort missed its lab check, of activation energies along wires' interfaces. Differences between liners or caps were off by 0.39 eV, or 128% of their measured size. Real liners and caps are often amorphous, and ours are crystals.", "clean_interface": {"method": "r²SCAN", "surface_cells_of_wire_and_partner": [3, 7], "angle_between_their_shortest_lattice_vectors_deg": 10.7, "wire_strain_percent": 0, "partner_principal_strains_percent": [1.6, 1.0], "wire_thickness_A": 14.9, "partner_thickness_A": 10.3, "wire_atoms_in_a_full_layer": 9, "wire_atoms_added_at_the_interface": 0, "wires_outer_layers": [{"atoms": 9, "spacing_from_the_partners_first_layer_A": 2.26}], "pairs_across_the_interface": {"Si-C": {"shortest_A": 3.11}, "Si-Si": {"shortest_A": 2.36, "within_2.66_A": {"pairs_per_nm2": 10.2, "mean_A": 2.51}}, "Ti-C": {"shortest_A": 2.49, "within_2.83_A": {"pairs_per_nm2": 3.4, "mean_A": 2.57}}, "Ti-Si": {"shortest_A": 2.61, "within_3.25_A": {"pairs_per_nm2": 15.3, "mean_A": 2.81}}}, "work_of_separation_J_m2": 2.83, "parted_face": "The faces keep the interface's own arrangement or number of atoms, so they aren't both perfect.", "work_of_adhesion_against_a_perfect_face_J_m2": 2.8, "work_of_parting_one_layer_within_the_wire_J_m2": 2.85, "found_by": "learned potentials' searches over translations and the number of the wire's formula units, with the lowest forms relaxed in r²SCAN. The orientation and termination were chosen, and the interface was kept sharp.", "antisites": "The clean interface already has Ti on a site of the crystal's Si (0.8 Å from the plane) and Si on a site of the crystal's Ti (1.4 Å from the plane). Sites here are named by their atoms in the clean cell. So a guest or vacancy in such an atom's place is really on the other sublattice, and its binding includes that antisite's removal, while the other element in its place restores the crystal's order."}, "doubts": ["Some of these results are doubtful; see the notes after them."], "in_the_perfect_crystal": [{"defect": "C in place of Si, with one Si vacancy", "searched": {"PET-MAD": {"starts": 48, "forms": 45, "paths": 396}, "r²SCAN": {"forms": 7, "paths": 7, "further_tops_looked_at": 9}}, "forms": [{"form": "A", "C": {"neighbours_A": {"Si": [1.96, 1.96]}, "next_atom_beyond_those_A": 2.42, "Voronoi_volume_A3": 14.1, "from_the_nearest_Si_site_A": 1.58, "Bader_charge_e": -2.24}, "emptiest_Si_site_before_it_was_emptied": {"neighbours_A": {"Si": [2.52, 2.52, 2.67, 2.79, 2.79, 3.19, 3.19, 3.19, 3.19], "Ti": [2.55, 2.55, 2.74, 2.74, 2.78]}, "next_atom_beyond_those_A": 4.18, "Voronoi_volume_A3": 13.9}, "nearest_atom_to_that_site_now_A": 1.58, "C_to_that_A": 1.58, "over_the_lowest_form_eV": {"r²SCAN": 0.0}}, {"form": "B", "C": {"neighbours_A": {"Si": [1.86, 1.92]}, "next_atom_beyond_those_A": 2.28, "Voronoi_volume_A3": 14.1, "from_the_nearest_Si_site_A": 1.55, "Bader_charge_e": -2.35}, "emptiest_Si_site_before_it_was_emptied": {"neighbours_A": {"Si": [2.52, 2.52, 2.67, 2.79, 2.79, 3.19, 3.19, 3.19, 3.19], "Ti": [2.55, 2.55, 2.74, 2.74, 2.78]}, "next_atom_beyond_those_A": 4.18, "Voronoi_volume_A3": 13.9}, "nearest_atom_to_that_site_now_A": 1.9, "C_to_that_A": 1.9, "over_the_lowest_form_eV": {"r²SCAN": 0.84}}, {"form": "C", "C": {"neighbours_A": {"Si": [2.05, 2.15], "Ti": [2.29, 2.32, 2.44, 2.52]}, "next_atom_beyond_those_A": 2.75, "Voronoi_volume_A3": 12.9, "from_the_nearest_Si_site_A": 0.74, "Bader_charge_e": -1.78}, "emptiest_Si_site_before_it_was_emptied": {"neighbours_A": {"Si": [2.52, 2.52, 2.67, 2.79, 2.79, 3.19, 3.19, 3.19, 3.19], "Ti": [2.55, 2.55, 2.74, 2.74, 2.78]}, "next_atom_beyond_those_A": 4.18, "Voronoi_volume_A3": 13.9}, "nearest_atom_to_that_site_now_A": 2.51, "C_to_that_A": 3.15, "over_the_lowest_form_eV": {"r²SCAN": 0.86}}], "main_hops": [{"hop": 1, "between_forms": ["B", "C"], "atoms_that_move_A": [["C", 2.35]], "C_at_the_top": {"neighbours_A": {"Si": [1.95, 2.4], "Ti": [2.19, 2.19, 2.52]}, "next_atom_beyond_those_A": 2.7, "Voronoi_volume_A3": 14.0, "Bader_charge_e": -1.68}, "top_over_its_two_ends_eV": {"r²SCAN": [0.5, 0.47]}, "top_over_the_lowest_form_eV": {"r²SCAN": 1.34}}], "lowest_route_in_any_direction": {"hops_in_a_repeat": 14, "repeat_A": 4.75, "highest_hop": 1, "migration_barrier_eV": {"r²SCAN": 1.34, "PBEsol": 1.22, "RPBE": 1.11}}}], "at_the_interface": [{"defect": "C in place of Si, with one Si vacancy", "searched": {"PET-MAD": {"starts": 164, "forms": 263, "paths": 475}, "r²SCAN": {"forms": 34, "paths": 13, "further_tops_looked_at": 35}}, "forms": [{"form": "A", "C": {"height_A": -2.31, "neighbours_A": {"Si": [1.86, 1.88, 1.9]}, "next_atom_beyond_those_A": 2.43, "Voronoi_volume_A3": 12.9, "from_the_nearest_Si_site_A": 1.24, "Bader_charge_e": -2.65}, "emptiest_Si_site_before_it_was_emptied": {"height_A": -1.41, "neighbours_A": {"Si": [2.42, 2.46, 2.56, 2.62, 2.86, 2.99], "Ti": [2.65, 2.68]}, "next_atom_beyond_those_A": 3.12, "Voronoi_volume_A3": 15.4}, "nearest_atom_to_that_site_now_A": 2.1, "C_to_that_A": 2.6, "over_the_lowest_form_eV": {"r²SCAN": 0.0}}, {"form": "B", "C": {"height_A": -0.86, "neighbours_A": {"Si": [1.9], "Ti": [2.1, 2.14, 2.17, 2.28]}, "next_atom_beyond_those_A": 3.01, "Voronoi_volume_A3": 11.8, "from_the_nearest_Si_site_A": 1.56, "Bader_charge_e": -2.19}, "emptiest_Si_site_before_it_was_emptied": {"height_A": -1.41, "neighbours_A": {"Si": [2.42, 2.46, 2.56, 2.62, 2.86, 2.99], "Ti": [2.65, 2.68]}, "next_atom_beyond_those_A": 3.12, "Voronoi_volume_A3": 15.4}, "nearest_atom_to_that_site_now_A": 1.11, "C_to_that_A": 3.24, "host_atoms_well_off_their_sites": 3, "over_the_lowest_form_eV": {"r²SCAN": 0.1}}, {"form": "C", "C": {"height_A": -1.92, "neighbours_A": {"Si": [1.99, 1.99], "Ti": [2.05, 2.12, 2.13, 2.15]}, "next_atom_beyond_those_A": 3.32, "Voronoi_volume_A3": 9.1, "from_the_nearest_Si_site_A": 1.48, "Bader_charge_e": -2.42}, "emptiest_Si_site_before_it_was_emptied": {"height_A": -1.22, "neighbours_A": {"Si": [2.39, 2.55, 2.6, 2.91, 2.97, 3.05, 3.12], "Ti": [2.5, 2.6, 2.66, 2.72], "C": [3.11]}, "next_atom_beyond_those_A": 3.46, "Voronoi_volume_A3": 14.5}, "nearest_atom_to_that_site_now_A": 1.84, "C_to_that_A": 2.95, "host_atoms_well_off_their_sites": 1, "over_the_lowest_form_eV": {"r²SCAN": 0.54}}, {"form": "D", "C": {"height_A": -2.0, "neighbours_A": {"Si": [1.91, 1.91, 2.28], "Ti": [1.97, 2.07, 2.11]}, "next_atom_beyond_those_A": 3.14, "Voronoi_volume_A3": 8.6, "from_the_nearest_Si_site_A": 1.76, "Bader_charge_e": -2.46}, "emptiest_Si_site_before_it_was_emptied": {"height_A": -1.18, "neighbours_A": {"Ti": [2.53, 2.62, 2.68], "Si": [2.54, 2.56, 2.58, 2.58, 2.91, 3.11, 3.12]}, "next_atom_beyond_those_A": 3.2, "Voronoi_volume_A3": 14.8}, "nearest_atom_to_that_site_now_A": 2.33, "C_to_that_A": 3.8, "over_the_lowest_form_eV": {"r²SCAN": 1.16}}, {"form": "E", "C": {"height_A": -1.94, "neighbours_A": {"Si": [1.95, 2.0], "Ti": [2.07, 2.07, 2.15, 2.21]}, "next_atom_beyond_those_A": 3.08, "Voronoi_volume_A3": 9.0, "from_the_nearest_Si_site_A": 1.37, "Bader_charge_e": -2.4}, "emptiest_Si_site_before_it_was_emptied": {"height_A": -1.08, "neighbours_A": {"Si": [2.44, 2.58, 2.59, 2.96], "Ti": [2.52, 2.58, 2.59, 2.69]}, "next_atom_beyond_those_A": 3.12, "Voronoi_volume_A3": 14.7}, "nearest_atom_to_that_site_now_A": 2.34, "C_to_that_A": 3.84, "host_atoms_well_off_their_sites": 1, "over_the_lowest_form_eV": {"r²SCAN": 1.35}}, {"form": "F", "C": {"height_A": -2.72, "neighbours_A": {"Si": [1.79, 1.8], "Ti": [1.9]}, "next_atom_beyond_those_A": 2.2, "Voronoi_volume_A3": 9.7, "from_the_nearest_Si_site_A": 1.31, "Bader_charge_e": -2.43}, "emptiest_Si_site_before_it_was_emptied": {"height_A": -1.18, "neighbours_A": {"Ti": [2.53, 2.62, 2.68], "Si": [2.54, 2.56, 2.58, 2.58, 2.91, 3.11, 3.12]}, "next_atom_beyond_those_A": 3.2, "Voronoi_volume_A3": 14.8}, "nearest_atom_to_that_site_now_A": 2.41, "C_to_that_A": 3.2, "over_the_lowest_form_eV": {"r²SCAN": 1.51}}], "main_hops": [{"hop": 1, "between_forms": ["D", "F"], "atoms_that_move_A": [["C", 1.97]], "C_at_the_top": {"height_A": -2.36, "neighbours_A": {"Si": [1.79, 2.12, 2.14], "Ti": [1.91, 2.28]}, "next_atom_beyond_those_A": 2.81, "Voronoi_volume_A3": 10.1, "Bader_charge_e": -2.28}, "top_over_its_two_ends_eV": {"r²SCAN": [0.71, 0.36]}, "top_over_the_lowest_form_eV": {"r²SCAN": 1.87}}, {"hop": 2, "between_forms": ["E", "C"], "atoms_that_move_A": [["Si", 2.91], ["Si", 1.96]], "Si_at_the_top": {"height_A": -1.17, "neighbours_A": {"Si": [2.36, 2.58, 2.62, 2.83, 2.93, 3.08], "Ti": [2.63, 2.77], "C": [3.05]}, "next_atom_beyond_those_A": 3.21, "Voronoi_volume_A3": 17.1, "Bader_charge_e": -0.49}, "top_over_its_two_ends_eV": {"r²SCAN": [0.99, 1.8]}, "top_over_the_lowest_form_eV": {"r²SCAN": 2.35}}], "lowest_route_along_[110]": {"hops_in_a_repeat": 17, "repeat_A": {"[110]": 7.12, "the normal to [110]": 4.13}, "highest_hop": 2, "migration_barrier_eV": {"r²SCAN": 2.35, "PBEsol": 1.79, "RPBE": 2.05}}, "lowest_route_along_the_normal_to_[110]": {"hops_in_a_repeat": 17, "repeat_A": {"[110]": 7.12, "the normal to [110]": 4.13}, "highest_hop": 2, "migration_barrier_eV": {"r²SCAN": 2.35, "PBEsol": 1.79, "RPBE": 2.05}}}], "result": {"in the perfect crystal": {"migration_barrier_eV": {"r²SCAN": 1.34, "PBEsol": 1.22, "RPBE": 1.11}}, "along [110]": {"migration_barrier_eV": {"r²SCAN": 2.35, "PBEsol": 1.79, "RPBE": 2.05}}, "along the normal to [110]": {"migration_barrier_eV": {"r²SCAN": 2.35, "PBEsol": 1.79, "RPBE": 2.05}}, "segregation_energy_eV_negative_if_bound": {"r²SCAN": -3.16, "PBEsol": -2.85, "RPBE": -2.95}, "easiest_top_over_the_lowest_state_in_the_perfect_crystal_eV": {"r²SCAN": -0.82, "PBEsol": -1.06, "RPBE": -0.9}, "easiest_direction_less_the_perfect_crystal_eV": {"r²SCAN": 1.01, "PBEsol": 0.57, "RPBE": 0.94}, "agreement": "The methods agree on the sign. In r²SCAN, PBEsol and RPBE the migration barrier is higher along the interface. They span 0.44 eV, or 44% of the largest.", "with_the_segregation_energy_counted": {"about": "That difference plus the segregation energy is the change in the activation energy of the flux that this defect carries, while it's dilute and in equilibrium with the perfect crystal. A strongly bound one soon fills its sites, and then gains less. Another defect may carry more.", "easiest_direction_less_the_perfect_crystal_eV": {"r²SCAN": -2.15, "PBEsol": -2.28, "RPBE": -2.01}, "agreement": "The methods agree on the sign. In r²SCAN, PBEsol and RPBE that flux has a lower activation energy along the interface. They span 0.27 eV, or 12% of the largest."}, "log10_rates": {"about": "The common logarithm of (kT/h) exp(−E/kT), per second, with that migration barrier as E. The prefactor is assumed, and entropies and correlation are left out, so it may be off by a few powers of ten. It's for a defect that is already there.", "at_100_C": {"easiest direction": {"r²SCAN": -18.8, "PBEsol": -11.3, "RPBE": -14.8, "spread": 7.5}, "perfect crystal": {"r²SCAN": -5.2, "PBEsol": -3.6, "RPBE": -2.1, "spread": 3.1}}, "at_400_C": {"easiest direction": {"r²SCAN": -4.4, "PBEsol": -0.3, "RPBE": -2.2, "spread": 4.1}, "perfect crystal": {"r²SCAN": 3.1, "PBEsol": 4.0, "RPBE": 4.8, "spread": 1.7}}}}, "structures": {"of": "C in place of Si, with one Si vacancy, at the interface, relaxed in r²SCAN", "cell_A": [[7.1153, 4.1324, 0.0], [-7.1577, 4.1324, 0.0], [-0.29, -1.2874, 25.1803]], "interface_at_z_A": 12.59, "symbols": "Ti Ti Ti C C C C C C C Si Si Si Si Si Si Si Si Si Si Si Si Si Ti Ti Ti Ti Ti Ti Ti Ti Ti Ti Ti Ti Ti Ti Ti Ti Ti C C C C C C C C C C C C C C C C C C C C C Ti Si Si Si Si Si Si Si Si Si Si Si Si Si Si Si Si Si Si Si Si Si Si Si Si Si Si Si Si Si Si Si Si Si Si Si Si Si Si Si Si Si Si Si Si Si Si Si Si Si Si Si Si Si Si Si C", "lowest_form_A": [[0.91, 5.34, 23.76], [-1.34, 1.06, 23.67], [3.35, 1.14, 23.97], [0.28, 1.77, 21.86], [3.36, 1.15, 21.79], [2.33, 4.12, 21.94], [-0.73, 4.65, 21.86], [5.43, 3.49, 21.93], [-2.76, 2.28, 21.94], [-5.85, 2.92, 21.94], [0.93, 2.02, 23.76], [2.78, 3.62, 23.83], [5.71, 2.69, 23.83], [1.05, -0.41, 23.82], [-3.17, 2.8, 23.84], [-1.38, 4.42, 23.72], [-0.02, -0.04, 21.26], [-4.13, 3.52, 21.3], [2.01, 2.32, 21.26], [-1.06, 2.91, 21.24], [-2.12, 5.86, 21.26], [4.02, 4.67, 21.3], [0.96, 5.28, 21.22], [0.12, 4.55, 0.62], [4.8, 4.56, 0.74], [-4.56, 4.51, 0.73], [2.55, 4.59, 2.91], [0.21, 0.43, 2.92], [-2.19, 4.51, 2.9], [1.41, 2.53, 5.0], [-0.98, 6.66, 5.04], [-3.34, 2.55, 5.03], [3.9, 2.52, 7.1], [1.43, 6.69, 7.2], [-0.87, 2.54, 7.16], [-4.43, 4.75, 9.35], [0.36, 4.54, 9.34], [5.06, 4.71, 9.26], [2.63, 4.64, 11.35], [5.35, 3.37, 11.76], [-3.87, 5.21, 14.46], [-0.8, 4.61, 14.35], [5.31, 3.44, 14.3], [2.25, 4.05, 14.31], [-5.89, 2.88, 14.41], [0.23, 1.68, 14.3], [-2.84, 2.28, 14.42], [-2.48, 4.06, 16.9], [0.58, 3.47, 16.85], [-0.46, 6.42, 16.85], [3.65, 2.9, 16.86], [-4.51, 1.69, 16.88], [1.61, 0.52, 16.89], [-1.44, 1.1, 16.85], [-1.1, 2.88, 19.36], [1.96, 2.32, 19.37], [0.93, 5.26, 19.36], [-2.12, 5.86, 19.37], [4.01, 4.66, 19.4], [-4.16, 3.47, 19.39], [-0.06, -0.06, 19.38], [-2.08, 4.67, 11.34], [2.44, 3.12, 0.89], [2.53, 6.02, 0.74], [0.05, 7.29, 0.8], [0.16, 1.8, 0.77], [-2.27, 3.05, 0.75], [-2.22, 5.97, 0.89], [2.6, 1.78, 2.9], [4.93, 3.19, 2.92], [0.21, 5.94, 2.87], [-4.63, 3.17, 2.92], [-2.12, 1.8, 2.91], [0.14, 3.18, 2.86], [-3.38, 5.25, 5.02], [3.81, 3.94, 5.02], [1.37, 5.28, 5.05], [-5.68, 3.92, 5.04], [-0.98, 1.13, 5.05], [-0.92, 3.95, 5.04], [-3.25, 3.96, 7.16], [-0.94, 5.29, 7.24], [1.47, 3.92, 7.12], [3.83, 5.31, 7.13], [6.29, 3.93, 7.18], [1.46, 1.17, 7.16], [-2.04, 3.25, 9.3], [-2.07, 6.18, 9.35], [2.73, 6.08, 9.26], [0.26, 7.55, 9.52], [2.84, 3.45, 9.07], [-4.26, 3.12, 11.45], [-2.09, 1.95, 11.45], [2.89, 2.06, 11.6], [0.31, 5.92, 11.47], [-4.2, 3.46, 13.8], [-1.18, 2.82, 13.69], [-2.2, 5.76, 13.76], [1.97, 2.23, 13.75], [0.88, 5.28, 13.75], [-0.07, -0.1, 13.67], [3.96, 4.68, 13.73], [-2.81, 2.29, 16.28], [0.25, 1.69, 16.22], [-0.79, 4.63, 16.25], [-3.84, 5.24, 16.3], [2.28, 4.07, 16.23], [-5.88, 2.88, 16.27], [5.34, 3.46, 16.21], [-1.42, 1.11, 18.75], [1.64, 0.54, 18.77], [0.6, 3.47, 18.74], [-2.46, 4.07, 18.77], [3.67, 2.9, 18.76], [-4.48, 1.71, 18.76], [-0.44, 6.44, 18.74], [0.34, 1.77, 9.28], [1.68, 2.66, 10.28]], "top_of_the_easiest_route_A": [[0.91, 5.34, 23.76], [-1.34, 1.06, 23.67], [3.35, 1.14, 23.97], [0.28, 1.77, 21.86], [3.36, 1.15, 21.79], [2.33, 4.12, 21.94], [-0.73, 4.65, 21.86], [5.43, 3.49, 21.93], [-2.76, 2.28, 21.94], [-5.85, 2.92, 21.94], [0.93, 2.02, 23.76], [2.78, 3.62, 23.83], [5.71, 2.69, 23.83], [1.05, -0.41, 23.82], [-3.17, 2.8, 23.84], [-1.38, 4.42, 23.72], [-0.02, -0.04, 21.26], [-4.13, 3.52, 21.3], [2.01, 2.32, 21.26], [-1.06, 2.91, 21.24], [-2.12, 5.86, 21.26], [4.02, 4.67, 21.3], [0.96, 5.28, 21.22], [0.0, 4.42, 0.63], [4.7, 4.45, 0.74], [-4.66, 4.41, 0.75], [2.33, 4.44, 2.93], [-0.02, 0.28, 2.94], [-2.41, 4.37, 2.92], [1.12, 2.3, 5.04], [-1.28, 6.4, 5.04], [-3.64, 2.29, 5.05], [3.46, 2.26, 7.19], [1.03, 6.4, 7.23], [-1.32, 2.27, 7.27], [-5.01, 4.19, 9.34], [-0.12, 4.26, 9.39], [4.51, 4.24, 9.26], [2.44, 4.1, 11.61], [5.61, 3.19, 11.57], [-3.74, 5.32, 14.32], [-0.64, 4.75, 14.35], [5.5, 3.56, 14.29], [2.4, 4.18, 14.25], [-5.75, 2.98, 14.42], [0.37, 1.81, 14.42], [-2.67, 2.38, 14.36], [-2.38, 4.14, 16.85], [0.69, 3.56, 16.85], [-0.36, 6.5, 16.86], [3.74, 2.96, 16.81], [-4.4, 1.76, 16.86], [1.72, 0.59, 16.88], [-1.35, 1.17, 16.86], [-1.06, 2.93, 19.35], [2.01, 2.36, 19.36], [0.99, 5.3, 19.36], [-2.07, 5.89, 19.36], [4.05, 4.69, 19.39], [-4.1, 3.5, 19.38], [-0.0, -0.01, 19.37], [-3.83, 5.32, 11.87], [2.34, 3.01, 0.89], [2.42, 5.9, 0.77], [-0.05, 7.17, 0.8], [0.08, 1.69, 0.79], [-2.38, 2.94, 0.74], [-2.32, 5.86, 0.91], [2.37, 1.64, 2.93], [4.7, 3.05, 2.93], [-0.01, 5.79, 2.88], [-4.85, 3.03, 2.92], [-2.34, 1.66, 2.94], [-0.08, 3.02, 2.87], [-3.68, 5.02, 5.05], [3.52, 3.68, 5.05], [1.04, 5.01, 5.07], [-6.0, 3.67, 5.08], [-1.29, 0.91, 5.07], [-1.21, 3.68, 5.08], [-3.67, 3.67, 7.2], [-1.35, 5.0, 7.19], [1.1, 3.67, 7.21], [3.38, 5.01, 7.15], [5.86, 3.65, 7.16], [1.04, 0.88, 7.17], [-2.58, 3.05, 9.46], [-2.59, 5.58, 9.4], [2.19, 2.73, 9.39], [-0.29, 6.96, 9.32], [-0.12, 1.42, 9.36], [-5.55, 2.45, 11.42], [-4.88, 1.48, 9.38], [0.82, 9.05, 11.57], [-4.07, 3.51, 13.72], [-0.97, 2.98, 13.76], [-2.01, 5.88, 13.7], [2.03, 2.37, 13.69], [1.02, 5.4, 13.69], [0.12, 0.06, 13.77], [4.15, 4.77, 13.69], [-2.7, 2.36, 16.24], [0.36, 1.78, 16.28], [-0.68, 4.74, 16.24], [-3.75, 5.31, 16.21], [2.38, 4.14, 16.2], [-5.76, 2.96, 16.28], [5.45, 3.54, 16.22], [-1.37, 1.16, 18.75], [1.71, 0.58, 18.77], [0.66, 3.53, 18.74], [-2.41, 4.12, 18.75], [3.72, 2.94, 18.74], [-4.42, 1.75, 18.76], [-0.38, 6.49, 18.75], [-0.49, 2.9, 11.48], [-2.62, 1.5, 11.35], [3.8, 2.76, 10.62]]}, "notes_on_the_results": {"doubts": ["For C in place of Si, with one Si vacancy, at the interface: in its lowest form the two sides have sheared by 0.4 Å, which one defect couldn't do to a wide interface, so its energy depends on the cell's coverage."]}, "run_times": ["search for forms and paths on the learned potential PET-MAD (118 atoms): 4,808 s on 16 vCPUs (AMD EPYC).", "r²SCAN relaxations of forms, paths and saddles in the DFT code, 16 runs (118 atoms): 16 to 148 s each on one H100.", "force constants on the learned potential PET-MAD, from which DFT's optimiser starts, 11 runs (118 atoms): 40 to 247 s each on 8 vCPUs (AMD EPYC, Intel Xeon).", "search for forms and paths on the learned potential PET-MAD, 21 runs (95 to 118 atoms): 2 to 2,366 s each on 8 vCPUs (AMD EPYC, Intel Xeon).", "r²SCAN single point, with a search for lower electronic states, in the DFT code, 14 runs (95 to 119 atoms): 285 to 749 s each on 8 vCPUs (AMD EPYC, AMD EPYC 9755, Intel Xeon).", "PBEsol stresses of the perfect crystal, for its lattice, in the DFT code (6 atoms): 76 s on 16 vCPUs (AMD EPYC).", "PBEsol single point, with a search for lower electronic states, in the DFT code, 6 runs (95 to 119 atoms): 144 to 539 s each on 8 vCPUs (AMD EPYC, AMD EPYC 9755, Intel Xeon).", "RPBE stresses of the perfect crystal, for its lattice, in the DFT code (6 atoms): 59 s on 16 vCPUs (AMD EPYC).", "RPBE single point, with a search for lower electronic states, in the DFT code, 6 runs (95 to 119 atoms): 127 to 312 s each on 8 vCPUs (AMD EPYC, AMD EPYC 9755, Intel Xeon).", "r²SCAN relaxations of forms, paths and saddles in the DFT code, 15 runs (95 atoms): 144 to 626 s each on 8 vCPUs (AMD EPYC, AMD EPYC 9755, Intel Xeon, Intel Xeon 6975P-C)."]}